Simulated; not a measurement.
{"formula": "AgV2Te4", "space_group": "I4_1/amd", "property": "magnetocrystalline anisotropy and orbital moments", "method": {"name": "r²SCAN with spin–orbit coupling, in the projected form, by second variation, summed by tetrahedra, without the spins' canting", "program": "dft", "known_error": "On 20 ferromagnetic metals in our tests, given their measured structures and orders, it had the measured easy direction for 16 and the anisotropy constant within a factor of two for 10, but another order can reverse its sign. r²SCAN has no unique form for spins that can tilt. On 60 random magnets with small cells, in the DFT code but with smearing, older PAW data and coarser k-meshes, the spin–orbit part in its multicollinear form, which we trust less, differed from the projected form's by a median of 21%, and had the other sign for 6."}, "notes": ["The remaining notes are on the crystal's structure and ground state.", "r²SCAN+rVV10 can give a metal moments that are too large, or that the real one lacks, and can choose the wrong order."], "structure": {"origin_choice": 2, "cell": {"a": 7.884, "c": 12.079}, "sites": [["Ag", "4a", 0, 0.75, 0.125], ["V", "8d", 0, 0, 0.5], ["Te", "16h", 0, 0.0095, 0.2709]], "relaxed_in": "r²SCAN+rVV10", "starting_structure": "a guess, made by putting other elements into another crystal's structure, and relaxing or resizing it with learned potentials"}, "values": {"anisotropy_constant_MJ_per_m3": -0.27, "anisotropy_energy_meV_per_magnetic_atom": -0.16, "easy_plane_at_right_angles_to": "c", "direction_is_clear_of_the_k_point_error": true, "field_that_turns_it_out_of_the_plane_T": 3.1, "spin_magnetisation_T": 0.22, "orbital_moments_μB": {"spins along c": {"Ag": 0.006, "V": -0.047, "Te": 0.008}, "spins along a": {"Ag": 0.006, "V": -0.031, "Te": 0.007}}}, "ground_state": {"method": "r²SCAN+rVV10", "program": "dft", "energy_above_hull_meV_per_atom": 99, "magnetic_order": "ferromagnetic"}, "notes_on_the_results": {"notes": ["Spin–orbit coupling is added to the collinear state by second variation. In r²SCAN the spin moments within atomic spheres are Ag −0.04, V 1.96, Te −0.13 μB.", "The spins lie in the plane at right angles to c. Along c they cost 0.160 meV per magnetic atom more, so K = −0.274 MJ/m³, to within about 0.099 from the k-points and how they are summed.", "In meV per magnetic atom, the energy along a less that along c is made of −0.180 from spin–orbit coupling in second variation with smearing, +0.019 from removing the smearing and +0.001 from the dipolar fields between the atoms (without a sample's shape). Half the change in each element's spin–orbit energy is Ag +0.005, V −0.047, Te −0.202. That splits what two elements cause together equally between them, and would add up to the first part if second order were exact. Here the shares add up to −0.244, which is far from it, so they are at best a rough guide to which element causes the anisotropy.", "Orbital moments are means over a site's atoms, projected on orthogonalised (Löwdin) atomic orbitals, in second variation, and positive where parallel to the atom's spin.", "As a magnet it has no easy axis, and so no magnetic hardness.", "The dipolar part is summed over the spin density of the run without spin–orbit coupling. It leaves out each atom's field on itself, taking an atom to be all the points that lie nearest to it.", "In its projected form, r²SCAN sees the spin density only along the direction that is being tested, so a tilt of the spins away from that direction has no exchange field. Symmetry lets the spins cant when they lie along some of these directions. The projected form leaves out the energy of that canting, which can exceed the whole anisotropy, and reverse its sign.", "The finest k-mesh has 3,375 points. The directions' energies are summed on it by tetrahedra, which have no smearing but converge more slowly with the k-mesh. The density, the spin and orbital moments and the elements' shares have a Gaussian smearing of 0.1 eV. The PAW data and the cutoff, of 462 eV, are the defaults of the DFT code.", "The anisotropy is for 0 K, and includes the dipolar energy. We haven't tested the orbital moments against measurements. The anisotropy belongs to the distorted crystal, and can be quite different in space group Fd-3m, with which the relaxation began.", "The remaining notes are on the crystal's structure and ground state.", "The crystal's relaxation began in space group Fd-3m with 14 atoms in the primitive cell, and didn't keep that symmetry."]}, "run_times": {"this_property": ["r²SCAN single point (14 atoms, 5×5×5 k-mesh, spin-polarised): 26 s on 8 vCPUs (Intel Xeon).", "NumPy and SciPy, dipolar sum over the spin density: 7 s on 8 vCPUs (Intel Xeon).", "r²SCAN single point with force-theorem magnetic anisotropy, continued from the converged state, 2 runs (14 atoms, 5×5×5 k-mesh, spin-polarised): 2.5 min (10×10×10 k-mesh for the non-self-consistent bands) and 5.5 min (15×15×15 k-mesh for the non-self-consistent bands) on 8 vCPUs (Intel Xeon).", "Together these used 68 vCPU-minutes."]}}